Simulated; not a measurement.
{"material": "Pm-3m TlBr(110) on I4/mmm CaO₂(001)", "family": "junctions of semiconductors and insulators", "design": {"substrate": "CaO2", "film": "TlBr", "fit": 1}, "method": "One abrupt interface between two stoichiometric slabs in vacuum, at 0 K, with the film strained to the substrate. Indices are on the axes of each space group's standard setting. Each crystal was relaxed beforehand in r²SCAN+rVV10 in VASP. The learned potential PET-MAD ranked its faces and endings, and with D3 chose the arrangement, and but for magnetic metals and some other magnets set the film's thinning and inner displacements and each slab's far face, which DFT holds as they are. r²SCAN+rVV10 in our DFT code (PAW, 480 eV, dipole correction) relaxed up to 6 Å on each side of the interface, and the same atoms of each slab alone, for up to three pairs of endings. The values are those of the pair with the highest work of separation less the cost of its two cuts, which is the potential's less what the bare slabs gain in DFT. Band edges are those of the unstrained bulk crystals in HSE06, plus any spin–orbit shift, lined up by the atoms' potentials in each slab's middle, and followed to the interface along any field there. The spin–orbit shifts of TlBr are HSE06's own, on that build. They're how far the whole zone's edges move, against the mean potential, when the coupling is turned on.", "check_against_measurements": {"summary": "The valence offsets were compared with published measurements on 103 pairs, whatever face was measured, and the conduction offsets on 40, many of them derived from measured gaps. They were 0.91 and 0.93 eV off (root mean square). Half of the valence offsets were within 0.38 eV, but 19 missed by over 1 eV, and the worst by 3.9 eV. Sorted afterwards, those with a face that is said to be made neutral by a partly filled plane, or with a warning of a field, did no better than predicting no change, and those with a gap of over 6 eV were about 1.2 eV off. The work and the dipole are unchecked. About a fifth of the library was added after this comparison: most of its magnets, ordered alloys and semimetals, every crystal of over 24 atoms, and those with Pr, Nd or a noble gas.", "properties": {"valence offset": {"bar": "missed, with a mean error in a change of 0.92 eV, against a bar of 0.35 and 1.76 for predicting no change", "least_change_taken_as_resolved": "0.95 eV"}, "conduction offset": {"bar": "missed, with a mean error in a change of 0.70 eV, against a bar of 0.35 and 1.42 for predicting no change", "least_change_taken_as_resolved": "0.95 eV"}}}, "known_limit": "Our DFT code often warns that a k-mesh, which is shifted off Γ, lacks the crystal's symmetry. For 107 bulk crystals with that warning, the HSE06 gaps were within 0.1 eV of VASP's. Its effect on the slabs is untested.", "warnings": ["Nothing tests how far the two crystals would react in time, or whether this interface could be grown. Other faces, endings or oxygen contents can give very different values."], "caution": "Some of these results are doubtful; see the notes after them.", "substrate": {"formula": "CaO2", "space_group": "I4/mmm", "lattice_lengths_A": [3.273, 3.273, 6.634], "face": "(001)", "cells_in_the_ending": 1, "outer_planes_before_relaxing": "O, Ca at 0.8 Å, O at 1.5 Å", "on_the_relaxed_bare_face": "each element's outermost atom lies at a depth of 0.0 Å for O and 0.8 Å for Ca", "hse06_gap_eV": 5.02, "r2scan_rvv10_gap_without_spin_orbit_coupling_eV": 3.51, "spin_orbit_coupling_included": false, "bare_ionisation_energy_eV": 6.45, "bare_electron_affinity_eV": 1.43}, "film": {"formula": "TlBr", "space_group": "Pm-3m", "lattice_lengths_A": [3.952, 3.952, 3.952], "face": "(110)", "cells_in_the_ending": 1, "outer_planes_before_relaxing": "TlBr, TlBr at 2.8 Å", "on_the_relaxed_bare_face": "each element's outermost atom lies at a depth of 0.0 Å for Br and 0.0 Å for Tl", "note": "The lattice lengths are the unstrained crystal's, and the bare levels the strained film's.", "hse06_gap_eV": 1.81, "r2scan_rvv10_gap_without_spin_orbit_coupling_eV": 2.19, "spin_orbit_coupling_included": true, "bare_ionisation_energy_eV": 5.77, "bare_electron_affinity_eV": 3.96}, "fit": "3 cells of TlBr(110) on 6 of CaO₂(001), with [1-11] along [100], in 64.3 Å² and 150 atoms; the film is strained by +1.4% and −4.4% in the plane and +1.4% along its normal", "values": {"valence_offset_eV": 0.74, "conduction_offset_eV": -2.48, "work_of_separation_J_per_m2": 0.44, "shortest_distance_across_A": 2.96, "interface_dipole_eV": 0.06, "alignment": "straddling (type I), with the lower conduction edge in TlBr and the higher valence edge in TlBr"}, "standard_errors": {}, "definitions": {"valence_offset_eV": "The film's valence edge less the substrate's.", "conduction_offset_eV": "The film's conduction edge less the substrate's.", "work_of_separation_J_per_m2": "The energy to part the interface into two relaxed slabs, with the film still strained.", "shortest_distance_across_A": "The shortest distance between an atom of the substrate and one of the film.", "interface_dipole_eV": "How far joining raises the film's levels against the substrate's, from where a common vacuum level puts them."}, "search": ["the learned potential PET-MAD, with D3's dispersion, relaxed 32 placings, and has a work of separation of 0.44 J/m² for this one", "CaO₂ ends, before relaxing and in one cell of its face, in O, Ca at 0.8 Å, O at 1.5 Å", "TlBr ends, before relaxing and in one cell of its face, in TlBr, TlBr at 2.8 Å"], "other_endings": [], "bonding": "shortest distance across 2.96 Å (Tl–O, the film's atom first); contacts within 1.17 times their covalent radii and 0.7 Å of both atoms' shortest: Br–Ca 3.1 per nm² at 3.05–3.06 Å, Tl–Ca 3.1 per nm² at 3.63–3.65 Å", "structure": {"cell_A": [[6.546, 0.0, 0.0], [0.0, 9.819, 0.0], [0.0, 0.0, 51.2]], "symbols": "O Ca O O Ca O O Ca O O Ca O O Ca O O Ca O O Ca O O Ca O O Ca O O Ca O O Ca O O Ca O O Ca O O Ca O O Ca O O Ca O O Ca O O Ca O O Ca O O Ca O O Ca O O Ca O O Ca O O Ca O O Ca O O Ca O O Ca O O Ca O O Ca O O Ca O O Ca O O Ca O O Ca O O Ca O O Ca O O Ca O Tl Br Tl Br Tl Br Tl Br Tl Br Tl Br Tl Br Tl Br Tl Br Tl Br Tl Br Tl Br Tl Br Tl Br Tl Br Tl Br Tl Br Tl Br Tl Br Tl Br Tl Br", "substrate_atoms": 108, "positions_from_the_learned_potential_A": [[6.54, 9.81, 6.7], [1.63, 1.63, 7.52], [6.55, 9.81, 8.2], [1.62, 1.64, 10.06], [6.54, 0.0, 10.82], [1.64, 1.64, 11.56], [0.0, 0.0, 13.37], [1.64, 1.64, 14.12], [0.0, 0.0, 14.87], [1.64, 1.64, 16.69], [0.0, 0.0, 17.44], [1.64, 1.64, 18.19], [0.0, 0.0, 20.0], [1.62, 1.62, 20.7], [0.02, 9.75, 21.5], [1.6, 1.68, 23.42], [6.49, 9.82, 24.0], [1.62, 1.5, 24.93], [6.54, 3.26, 6.7], [1.63, 4.9, 7.52], [6.55, 3.27, 8.2], [1.62, 4.91, 10.06], [6.54, 3.27, 10.82], [1.64, 4.91, 11.56], [0.0, 3.27, 13.37], [1.64, 4.91, 14.12], [0.0, 3.27, 14.87], [1.64, 4.91, 16.69], [0.0, 3.27, 17.44], [1.64, 4.91, 18.19], [0.0, 3.27, 20.0], [1.63, 4.88, 20.79], [6.54, 3.23, 21.51], [1.85, 5.1, 23.3], [6.51, 3.19, 24.41], [1.57, 4.83, 24.75], [6.54, 6.54, 6.7], [1.63, 8.18, 7.52], [6.55, 6.54, 8.2], [1.62, 8.19, 10.06], [6.54, 6.55, 10.82], [1.64, 8.18, 11.56], [0.0, 6.55, 13.37], [1.64, 8.18, 14.12], [0.0, 6.55, 14.87], [1.64, 8.18, 16.69], [0.0, 6.55, 17.44], [1.64, 8.18, 18.19], [0.0, 6.55, 20.0], [1.65, 8.15, 20.72], [6.52, 6.5, 21.49], [1.58, 8.28, 23.39], [0.05, 6.54, 23.85], [1.63, 8.14, 24.89], [3.27, 9.81, 6.7], [4.91, 1.63, 7.52], [3.27, 9.81, 8.2], [4.9, 1.64, 10.06], [3.26, 0.0, 10.82], [4.91, 1.64, 11.56], [3.27, 0.0, 13.37], [4.91, 1.64, 14.12], [3.27, 0.0, 14.87], [4.91, 1.64, 16.69], [3.27, 0.0, 17.44], [4.91, 1.64, 18.19], [3.27, 0.0, 20.0], [4.92, 1.62, 20.73], [3.28, 9.78, 21.5], [4.91, 1.66, 23.36], [3.27, 9.81, 23.98], [4.82, 1.6, 24.87], [3.27, 3.26, 6.7], [4.91, 4.9, 7.52], [3.27, 3.27, 8.2], [4.9, 4.91, 10.06], [3.26, 3.27, 10.82], [4.91, 4.91, 11.56], [3.27, 3.27, 13.37], [4.91, 4.91, 14.12], [3.27, 3.27, 14.87], [4.91, 4.91, 16.69], [3.27, 3.27, 17.44], [4.91, 4.91, 18.19], [3.27, 3.27, 20.0], [4.9, 4.89, 20.69], [3.28, 3.19, 21.49], [5.03, 4.84, 23.51], [3.26, 3.3, 23.85], [4.84, 4.85, 25.01], [3.27, 6.54, 6.7], [4.91, 8.18, 7.52], [3.27, 6.54, 8.2], [4.9, 8.19, 10.06], [3.26, 6.55, 10.82], [4.91, 8.18, 11.56], [3.27, 6.55, 13.37], [4.91, 8.18, 14.12], [3.27, 6.55, 14.87], [4.91, 8.18, 16.69], [3.27, 6.55, 17.44], [4.91, 8.18, 18.19], [3.27, 6.55, 20.0], [4.89, 8.15, 20.74], [3.27, 6.48, 21.5], [4.85, 8.1, 23.36], [3.3, 6.55, 24.4], [4.98, 8.18, 24.87], [1.68, 0.01, 44.48], [0.59, 3.29, 44.5], [6.05, 1.66, 41.73], [2.78, 1.66, 41.72], [3.87, 3.29, 38.82], [0.59, 3.29, 38.82], [6.05, 1.66, 35.99], [4.96, 4.93, 35.99], [3.87, 3.29, 33.16], [0.59, 3.29, 33.16], [6.02, 1.65, 30.29], [4.95, 4.94, 30.29], [3.8, 3.21, 27.46], [0.45, 3.33, 27.48], [3.87, 3.28, 44.48], [2.77, 6.57, 44.5], [1.69, 4.93, 41.73], [4.96, 4.93, 41.72], [6.05, 6.57, 38.82], [2.78, 6.57, 38.82], [1.68, 4.93, 35.99], [0.59, 8.2, 35.99], [6.05, 6.57, 33.16], [2.78, 6.57, 33.16], [1.68, 4.93, 30.29], [0.63, 8.18, 30.3], [6.07, 6.58, 27.45], [2.87, 6.54, 27.49], [6.05, 6.56, 44.48], [4.95, 0.02, 44.5], [3.87, 8.21, 41.73], [0.59, 8.21, 41.72], [1.68, 0.02, 38.82], [4.96, 0.02, 38.82], [3.87, 8.2, 35.99], [2.78, 1.66, 35.99], [1.68, 0.02, 33.16], [4.96, 0.02, 33.16], [3.9, 8.2, 30.29], [2.74, 1.68, 30.3], [1.68, 9.8, 27.47], [4.96, 0.02, 27.63]], "relaxed_positions_A": [[6.54, 9.81, 6.7], [1.63, 1.63, 7.52], [6.55, 9.81, 8.2], [1.62, 1.64, 10.06], [6.54, 0.0, 10.82], [1.64, 1.64, 11.56], [0.0, 0.0, 13.37], [1.64, 1.64, 14.12], [0.0, 0.0, 14.87], [1.64, 1.64, 16.69], [0.0, 0.0, 17.44], [1.64, 1.64, 18.19], [0.0, 0.0, 20.0], [1.61, 1.61, 20.73], [0.01, 9.75, 21.49], [1.6, 1.71, 23.4], [6.49, 9.83, 24.0], [1.62, 1.48, 24.89], [6.54, 3.26, 6.7], [1.63, 4.9, 7.52], [6.55, 3.27, 8.2], [1.62, 4.91, 10.06], [6.54, 3.27, 10.82], [1.64, 4.91, 11.56], [0.0, 3.27, 13.37], [1.64, 4.91, 14.12], [0.0, 3.27, 14.87], [1.64, 4.91, 16.69], [0.0, 3.27, 17.44], [1.64, 4.91, 18.19], [0.0, 3.27, 20.0], [1.63, 4.88, 20.82], [6.53, 3.24, 21.5], [1.89, 5.14, 23.28], [6.51, 3.19, 24.46], [1.58, 4.83, 24.72], [6.54, 6.54, 6.7], [1.63, 8.18, 7.52], [6.55, 6.54, 8.2], [1.62, 8.19, 10.06], [6.54, 6.55, 10.82], [1.64, 8.18, 11.56], [0.0, 6.55, 13.37], [1.64, 8.18, 14.12], [0.0, 6.55, 14.87], [1.64, 8.18, 16.69], [0.0, 6.55, 17.44], [1.64, 8.18, 18.19], [0.0, 6.55, 20.0], [1.65, 8.14, 20.75], [6.51, 6.5, 21.49], [1.55, 8.3, 23.36], [0.05, 6.53, 23.84], [1.64, 8.14, 24.85], [3.27, 9.81, 6.7], [4.91, 1.63, 7.52], [3.27, 9.81, 8.2], [4.9, 1.64, 10.06], [3.26, 0.0, 10.82], [4.91, 1.64, 11.56], [3.27, 0.0, 13.37], [4.91, 1.64, 14.12], [3.27, 0.0, 14.87], [4.91, 1.64, 16.69], [3.27, 0.0, 17.44], [4.91, 1.64, 18.19], [3.27, 0.0, 20.0], [4.92, 1.62, 20.76], [3.27, 9.79, 21.49], [4.92, 1.65, 23.34], [3.26, 9.8, 23.96], [4.79, 1.6, 24.84], [3.27, 3.26, 6.7], [4.91, 4.9, 7.52], [3.27, 3.27, 8.2], [4.9, 4.91, 10.06], [3.26, 3.27, 10.82], [4.91, 4.91, 11.56], [3.27, 3.27, 13.37], [4.91, 4.91, 14.12], [3.27, 3.27, 14.87], [4.91, 4.91, 16.69], [3.27, 3.27, 17.44], [4.91, 4.91, 18.19], [3.27, 3.27, 20.0], [4.9, 4.89, 20.71], [3.27, 3.2, 21.49], [5.07, 4.81, 23.49], [3.27, 3.31, 23.84], [4.84, 4.85, 24.98], [3.27, 6.54, 6.7], [4.91, 8.18, 7.52], [3.27, 6.54, 8.2], [4.9, 8.19, 10.06], [3.26, 6.55, 10.82], [4.91, 8.18, 11.56], [3.27, 6.55, 13.37], [4.91, 8.18, 14.12], [3.27, 6.55, 14.87], [4.91, 8.18, 16.69], [3.27, 6.55, 17.44], [4.91, 8.18, 18.19], [3.27, 6.55, 20.0], [4.89, 8.15, 20.77], [3.27, 6.49, 21.5], [4.81, 8.08, 23.34], [3.31, 6.54, 24.45], [5.0, 8.19, 24.83], [1.69, 0.01, 44.43], [0.59, 3.29, 44.46], [6.05, 1.66, 41.68], [2.78, 1.66, 41.68], [3.87, 3.29, 38.78], [0.6, 3.29, 38.78], [6.05, 1.66, 35.94], [4.96, 4.93, 35.94], [3.87, 3.29, 33.11], [0.6, 3.29, 33.11], [6.03, 1.65, 30.27], [4.96, 4.93, 30.24], [3.82, 3.22, 27.45], [0.47, 3.33, 27.47], [3.87, 3.28, 44.43], [2.77, 6.56, 44.46], [1.69, 4.93, 41.68], [4.96, 4.93, 41.68], [6.05, 6.57, 38.78], [2.78, 6.57, 38.78], [1.69, 4.93, 35.94], [0.6, 8.2, 35.94], [6.05, 6.57, 33.11], [2.78, 6.57, 33.11], [1.69, 4.93, 30.29], [0.64, 8.18, 30.24], [6.08, 6.59, 27.44], [2.88, 6.55, 27.47], [6.05, 6.56, 44.43], [4.96, 0.02, 44.46], [3.87, 8.2, 41.68], [0.6, 8.21, 41.68], [1.69, 0.02, 38.78], [4.96, 0.02, 38.78], [3.87, 8.2, 35.94], [2.78, 1.66, 35.94], [1.69, 0.02, 33.11], [4.96, 0.02, 33.11], [3.91, 8.21, 30.28], [2.75, 1.68, 30.24], [1.7, 9.81, 27.44], [4.99, 0.01, 27.59]], "largest_force_eV_per_A": 0.037}, "notes_on_the_results": {"warnings": ["The comparison with measurements had no search of the whole zone, and took every spin–orbit shift from r²SCAN, so it doesn't test how the edges of CaO₂ and TlBr are found here."]}, "run_times": ["structure search with the learned potential PET-MAD and D3 (150 atoms): 393 s on 16 vCPUs (AMD EPYC).", "r²SCAN+rVV10 potentials and edges of a bulk crystal in our DFT code, 2 runs (2 to 3 atoms): 4 to 5 s each on 16 vCPUs (AMD EPYC, Intel Xeon).", "HSE06 band edges of a bulk crystal in our DFT code, 2 runs (2 to 3 atoms): 5 to 6 s each on 16 vCPUs (AMD EPYC).", "r²SCAN+rVV10 relaxation of a slab in our DFT code, 3 runs (42 to 150 atoms): 25 to 1,070 s each on 16 vCPUs (AMD EPYC, Intel Xeon).", "r²SCAN+rVV10 single point of a slab in our DFT code, 3 runs (42 to 150 atoms): 27 to 138 s each on 16 vCPUs (Intel Xeon).", "HSE06 band edges of CaO₂, at listed points and over the zone, in our DFT code (3 atoms): 11 s on 16 vCPUs (AMD EPYC).", "HSE06 band edges of TlBr, at listed points and over the zone, in our DFT code (2 atoms): 7 s on 16 vCPUs (AMD EPYC).", "HSE06 band edges of TlBr over the zone, without and with spin–orbit coupling, each started from r²SCAN, in our DFT code (2 atoms): 58 s on 16 vCPUs (Intel Xeon)."]}